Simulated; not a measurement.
{"reaction": "MoBr4 + Al(CH3)2Cl → MoBr3Cl + Al(CH3)2Br", "what": "Exchange of ligands in the gas: Br on Mo changes places with Cl on the Al of Al(CH3)2Cl.", "about": "One reaction of two uncharged molecules in the gas. The first is a precursor for atomic layer or chemical vapour deposition, a fragment of one or the product of its earlier exchanges, and the other a co-reactant, etchant, by-product or radical that it may meet. Such reactions run where doses overlap, and are only analogues of those on a surface. The reaction was listed by rule, so the same pair may react faster in another way, and its molecules may never have been made. Each is taken as a monomer, though some, such as BH3 and many of Al's, dimerise. Formulas show which atoms are joined, and no multiple bonds.", "method": {"program": "PySCF 2.15.1, in Gaussian basis sets with density fitting. Elements beyond Kr have scalar-relativistic core potentials, and lighter ones no relativity.", "search": "The learned potential OrbMol-v2 searched each molecule's shapes, conformers and spins. It sought the path from random guesses with the bonds half made, and by drawing the free molecules together, and followed each saddle down on both sides. Isomers of one complex are taken to interconvert freely.", "structures": "The lowest few forms of each molecule and the lowest path's saddles were relaxed in ωB97X-D3(BJ), in def2-TZVP with def2-SVP on C and H. So were that path's intermediates, and the reactants' complex and the deepest one where the potential binds them by over 34 kJ/mol, in one whole spin. That functional also gave the harmonic vibrations (by finite differences), the dipoles, the Mayer bond orders and the Hirshfeld charges, whose free atoms are spherical, spin-restricted Hartree–Fock ones.", "energies": "Single points on those structures in def2-TZVPD, with no counterpoise correction. ωB97M-V is the main method, and each molecule has the spin that is lowest in it. Open shells are unrestricted, and so is a singlet saddle, pair's complex or molecule with a partly filled d shell, where ωB97X-D3(BJ) finds that lower. Those states were tested for stability only in that functional, from which the others start. The d⁰ molecules of Cr, Ru and Os were tested too, unless a doubt says otherwise, but are taken as open shells only where all four functionals prefer that by 8 kJ/mol or more, since exact exchange favours it. Other singlet molecules are restricted and untested. r²SCAN has no exact exchange, and usually puts barriers too low. Spin–orbit coupling is left out, but for the levels of free O, OH and halogen atoms, which are from separate first-order PBE0 runs in our DFT code.", "CCSD(T)": "On restricted Hartree–Fock orbitals with a frozen core, in def2-TZVPP, plus MP2's change on going to def2-QZVPP. It isn't extrapolated to a complete basis. Transition metals' outer s and p shells, and the d shells of Ga to Br and In to I, are correlated in these valence bases with no counterpoise correction, which overbinds their saddles and complexes (by up to 26 kJ/mol, or 39%, in a few tests in MP2).", "thermal_terms": "Ideal gases at 1 bar, of rigid rotors with unscaled harmonic vibrations, each in one conformer. The entropy of modes under about 100 cm⁻¹ is damped by Grimme's formula. All the methods share these terms.", "rates": "Transition-state theory from the free reactants over each saddle, with Eckart's tunnelling. That is in series with their meeting, as hard spheres 5 Å across, and with the products' parting, by detailed balance with such a meeting (or for a single product, with its falling apart at kT/h). They're forward rates, in the limit of high pressure, with any complex in a steady state. An error of 10 kJ/mol changes one eightfold at 300 °C. The shared entropies' error can be tenfold too, and isn't in the spread."}, "known_errors": ["Against measurements on small molecules, ωB97M-V missed three of our five marks. Its reaction enthalpies are off by 7 kJ/mol on average (8%) in 27 cases with no transition metal, which passed, and by 20 (24%) in 14 with one, which missed. Its 16 rates of abstraction are off threefold on average, which passed. Its 12 other rates are off twentyfold, and their changes between like cases by 106%, which missed. The worst are its only two of transition metals: Ti(NMe2)4 with NH3 is ten million times too slow, for no known reason, and Fe(CO)4 with H2, which changes spin, 20,000 times too fast. Its 20 activation energies are off by 7 kJ/mol (42%), which missed. In that order CCSD(T), which lacks that Ti case, is off by 6%, 16%, elevenfold, eightfold and 21%. Four more cases have no calculated rate. Nearly all the rates are of silanes and germanes, and none is of Mo, W, Ru, Rh or Ir, nor of an exchange between centres, a silylation, an addition to an oxo or a transfer of O.", "In 47 random cases with a rate, most of them small, a separate search from other random starts gave one over ten times higher in 1 (2%), by 300,000 times, and over ten times lower in 2.", "DFT refines only the potential's lowest saddle for a stage, unless that fails. "], "molecules": {"MoBr4": {"spin": "triplet", "other_spins_over_it_kJ_mol": {"singlet, as one determinant that mixes spins (⟨S²⟩ is 1.00 in ωB97M-V), so the pure spin's gap can be twice this": {"ωB97M-V": 33.7, "PW6B95-D3(BJ)": 31.6, "PBE0-D3(BJ)": 34.6, "r²SCAN-D4": 41.5}}, "reacting_bonds": ["Mo–Br 2.36 Å, order 1.17"], "charges_e": ["Mo +0.49"], "dipole_D": 0.0, "symmetry_number": 12}, "Al(CH3)2Cl": {"spin": "singlet", "reacting_bonds": ["Al–Cl 2.11 Å, order 1.14"], "charges_e": ["Al +0.58"], "dipole_D": 2.18, "symmetry_number": 2}, "MoBr3Cl": {"spin": "triplet", "other_spins_over_it_kJ_mol": {"singlet, as one determinant that mixes spins (⟨S²⟩ is 1.00 in ωB97M-V), so the pure spin's gap can be twice this": {"ωB97M-V": 33.8, "PW6B95-D3(BJ)": 31.8, "PBE0-D3(BJ)": 34.7, "r²SCAN-D4": 41.7}}, "reacting_bonds": ["Mo–Cl 2.22 Å, order 1.13"], "charges_e": ["Mo +0.52"], "dipole_D": 0.12, "symmetry_number": 3}, "Al(CH3)2Br": {"spin": "singlet", "reacting_bonds": ["Al–Br 2.27 Å, order 1.12"], "charges_e": ["Al +0.55"], "dipole_D": 2.3, "symmetry_number": 2}}, "reaction_enthalpy_at_298_K_kJ_mol": {"ωB97M-V": 7.1, "PW6B95-D3(BJ)": 9.5, "PBE0-D3(BJ)": 7.8, "r²SCAN-D4": 8.0, "CCSD(T)": 10.9, "range": "3.8 kJ/mol, 44% of their mean size", "signs": "agree"}, "of_which_zero_point_kJ_mol": 0.2, "reaction_entropy_at_298_K_J_mol_K": 14.1, "ωB97M-V_reaction_free_energy_at_1_bar_kJ_mol": {"100 °C": 1.7, "200 °C": 0.1, "300 °C": -1.5, "400 °C": -3.2}, "paths": [{"whole_spin": "triplet", "tries": 64, "path": "The lowest found. A lower one may exist.", "stages": [{"no_barrier": "On the potential the free reactants can fall together into an intermediate with both the old and the new bonds with no barrier. ωB97X-D3(BJ) single points at 18 places on that approach, from +3 to -110 kJ/mol over those molecules in their lowest spins, show none over 4 kJ/mol, though one between two of them wouldn't show, and that functional and basis tend to bind more than ωB97M-V does."}, {"no_barrier": "On the potential the free products can fall together into an intermediate with both the old and the new bonds with no barrier. ωB97X-D3(BJ) single points at 24 places on that approach, from +3 to -117 kJ/mol over those molecules in their lowest spins, show none over 4 kJ/mol, though one between two of them wouldn't show, and that functional and basis tend to bind more than ωB97M-V does."}], "lowest_complexes_found": [{"what": "an intermediate with both the old and the new bonds", "enthalpy_over_the_free_reactants_at_298_K_kJ_mol": {"ωB97M-V": -73.4, "PW6B95-D3(BJ)": -75.4, "PBE0-D3(BJ)": -75.6, "r²SCAN-D4": -65.0, "range": "10.6 kJ/mol, 15% of their mean size", "signs": "agree"}, "entropy_at_298_K_J_mol_K": -170.4, "parting": ["Mo–Br 2.47 Å, order 0.84", "Al–Cl 2.24 Å, order 0.69"], "forming": ["Mo–Cl 2.54 Å, order 0.55", "Al–Br 2.52 Å, order 0.44"], "charge_on_the_first_reactants_atoms_e": 0.06, "spin_on_them": 1.94}, {"what": "the reactants' complex", "enthalpy_over_the_free_reactants_at_298_K_kJ_mol": {"ωB97M-V": -32.4, "PW6B95-D3(BJ)": -37.5, "PBE0-D3(BJ)": -37.4, "r²SCAN-D4": -26.6, "range": "10.9 kJ/mol, 33% of their mean size", "signs": "agree"}, "entropy_at_298_K_J_mol_K": -183.4, "parting": ["Mo–Br 2.46 Å, order 0.86", "Al–Cl 2.11 Å, order 1.17"], "forming": ["Mo–Cl 3.99 Å, order 0.00", "Al–Br 2.46 Å, order 0.47"], "other_bonds_between_the_two": ["Mo–C 2.46 Å, order 0.47"], "charge_on_the_first_reactants_atoms_e": 0.13, "spin_on_them": 1.92}]}], "rates": {"no_saddle": "The methods enter only by the reaction's free energy, so their agreement says nothing of the rate's error.", "°C": [100, 200, 300, 400], "log10_rate_constant_cm3_per_molecule_and_s": {"ωB97M-V": [-10.1, -9.9, -9.8, -9.7], "PW6B95-D3(BJ)": [-10.3, -10.0, -9.9, -9.8], "PBE0-D3(BJ)": [-10.1, -9.9, -9.8, -9.7], "r²SCAN-D4": [-10.2, -9.9, -9.8, -9.7], "CCSD(T)": [-10.5, -10.2, -10.0, -9.8], "range": [0.4, 0.3, 0.2, 0.1]}, "ωB97M-V_log10_chance_per_collision": [-0.5, -0.3, -0.3, -0.2], "ωB97M-V_limited_at_300_°C_by": "the reactants' meeting, so this is only a ceiling, and the need to line up can make the real rate far lower"}, "run_times": ["search over shapes, conformers and spins, with the learned potential OrbMol-v2, 4 runs (5 to 10 atoms): 17 to 28 s each on 4 vCPUs (AMD EPYC, Intel Xeon).", "ωB97X-D3(BJ) relaxations and vibrations, and single points in four functionals, in PySCF, 2 runs (5 atoms): 2,196 to 6,673 s each on 16 vCPUs (AMD EPYC, Intel Xeon).", "ωB97X-D3(BJ) relaxations and vibrations, and single points in four functionals, in PySCF, 2 runs (10 atoms): 141 to 243 s each on 4 vCPUs (AMD EPYC).", "search for a reaction's path, with the learned potential OrbMol-v2 (15 atoms): 447 s on 16 vCPUs (AMD EPYC).", "ωB97X-D3(BJ) single points along a path, in PySCF, 2 runs (15 atoms): 2,853 to 6,386 s each on 16 vCPUs (AMD EPYC, Intel Xeon).", "ωB97X-D3(BJ) relaxation of a complex, its vibrations, and single points in four functionals, in PySCF, 2 runs (15 atoms): 6,034 to 7,227 s each on 16 vCPUs (AMD EPYC, Intel Xeon).", "CCSD(T) in a triple-zeta basis, and MP2 in that and a quadruple-zeta one, in PySCF (5 atoms): 3,244 s on 32 vCPUs (Intel Xeon).", "CCSD(T) in a triple-zeta basis, and MP2 in that and a quadruple-zeta one, in PySCF, 2 runs (10 atoms): 167 to 348 s each on 8 vCPUs (AMD EPYC).", "CCSD(T) in a triple-zeta basis, and MP2 in that and a quadruple-zeta one, in PySCF (5 atoms): 6,082 s on 16 vCPUs (Intel Xeon)."]}